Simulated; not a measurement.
{"formula": "SrBi2Mo4O16", "space_group": "C2/c", "property": "Bader charges", "method": {"name": "r²SCAN, with Bader's analysis of the density", "program": "our DFT code", "known_error": "In our tests on over 100 crystals, our DFT code's and VASP's mean charges of an element differed by 0.01 e in the median, and by about 0.3 e at most, in perchlorates, where our DFT code's match a calculation with all the electrons."}, "notes": ["Sites are numbered by element in the order of the structure's list, and are given only where an element's atoms differ by 0.05 e or more.", "A Bader charge is not an oxidation state: in a salt it's usually smaller, and in an alloy it also counts how the atoms share the space.", "Our own script averages the atoms' charges, and gives any maximum of the density on a bond between two like atoms of a non-metal or metalloid to those atoms.", "The values leave out spin–orbit coupling.", "The remaining notes are on the crystal's structure and ground state.", "With spin–orbit coupling a gap in r²SCAN is usually too narrow, so it needn't be nearer the real one than the gap without."], "caution": "The crystal's structure or ground state is in some doubt; see the notes after the results.", "values": {"mean_charges_e": {"Sr": 1.75, "Bi": 2.13, "Mo": 2.74, "O": -1.06}, "charges_of_unlike_sites_e": {"O1": -0.98, "O2": -0.91, "O3": -1.13, "O4": -1.13, "O5": -0.99, "O6": -1.13, "O7": -1.11, "O8": -1.09}, "mean_basin_volumes_Å3": {"Sr": 18.0, "Bi": 16.5, "Mo": 9.8, "O": 14.4}}, "structure": {"cell": {"a": 5.295, "b": 12.699, "c": 19.122, "beta": 90.93}, "sites": [["Sr", "4e", 0, 0.0288, 0.25], ["Bi", "8f", 0.0021, 0.1481, 0.4604], ["Mo", "8f", 0.0066, 0.2627, 0.8431], ["Mo", "8f", 0.0124, 0.4419, 0.0948], ["O", "8f", 0.1221, 0.141, 0.8183], ["O", "8f", 0.1286, 0.4198, 0.3267], ["O", "8f", 0.1466, 0.3272, 0.0517], ["O", "8f", 0.1588, 0.2462, 0.5745], ["O", "8f", 0.2145, 0.3103, 0.7172], ["O", "8f", 0.2333, 0.1456, 0.1398], ["O", "8f", 0.2371, 0.4859, 0.4635], ["O", "8f", 0.2451, 0.4581, 0.6096]], "relaxed_in": "r²SCAN", "starting_structure": "a guess, made by putting other elements into another crystal's structure, and relaxing or resizing it with learned potentials"}, "ground_state": {"method": "r²SCAN", "program": "our DFT code", "energy_above_hull_meV_per_atom": 5, "magnetic_order": "none"}, "notes_on_the_results": {"notes": ["The remaining notes are on the crystal's structure and ground state.", "The ground state's band edges weren't searched for again with spin–orbit coupling, so its gap with that may be too wide.", "Without spin–orbit coupling, a wide gap in r²SCAN of an oxide of Bi is typically within about 10% of the measured edge of absorption."]}, "run_times": {"this_property": ["Our DFT code, r²SCAN single point with Bader charges (46 atoms, 75 k-points): 46 s on 16 vCPUs (AMD EPYC)."]}}